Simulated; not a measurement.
{"material": "P-1 HfZrO₄(101) [baddeleyite (-101)] on P6₃/mmc BN(0001)", "family": "junctions of semiconductors and insulators", "design": {"substrate": "BN", "film": "HfZrO4", "fit": 1}, "method": "One abrupt interface between two stoichiometric slabs in vacuum, at 0 K, with the film strained to the substrate. Indices are on the axes of each space group's standard setting. Each crystal was relaxed beforehand in r²SCAN+rVV10 in VASP. The learned potential PET-MAD ranked its faces and endings, and with D3 chose the arrangement, and but for magnetic metals and some other magnets set the film's thinning and inner displacements and each slab's far face, which DFT holds as they are. r²SCAN+rVV10 in our DFT code (PAW, 480 eV, dipole correction) relaxed up to 6 Å on each side of the interface, and the same atoms of each slab alone, for up to three pairs of endings. The values are those of the pair with the highest work of separation less the cost of its two cuts, which is the potential's less what the bare slabs gain in DFT. Band edges are those of the unstrained bulk crystals in HSE06, plus any spin–orbit shift from r²SCAN in VASP, lined up by the atoms' potentials in each slab's middle, and followed to the interface along any field there.", "check_against_measurements": {"summary": "The valence offsets were compared with published measurements on 103 pairs, whatever face was measured, and the conduction offsets on 40, many of them derived from measured gaps. They were 0.91 and 0.93 eV off (root mean square). Half of the valence offsets were within 0.38 eV, but 19 missed by over 1 eV, and the worst by 3.9 eV. Sorted afterwards, those with a face that is said to be made neutral by a partly filled plane, or with a warning of a field, did no better than predicting no change, and those with a gap of over 6 eV were about 1.2 eV off. The work and the dipole are unchecked. About a fifth of the library was added after this comparison: most of its magnets, ordered alloys and semimetals, every crystal of over 24 atoms, and those with Pr, Nd or a noble gas.", "properties": {"valence offset": {"bar": "missed, with a mean error in a change of 0.92 eV, against a bar of 0.35 and 1.76 for predicting no change", "least_change_taken_as_resolved": "0.95 eV"}, "conduction offset": {"bar": "missed, with a mean error in a change of 0.70 eV, against a bar of 0.35 and 1.42 for predicting no change", "least_change_taken_as_resolved": "0.95 eV"}}}, "warnings": ["Under this face, HfZrO₄'s ordered cell has planes with unlike shares of Hf and Zr, where a random alloy's are alike. So its bare levels and the values belong to this ordering and ending, and needn't be the alloy's.", "HfZrO₄ is a small ordered cell, which stands for a crystal whose mixed atoms are usually disordered. Its gap and band edges may differ from a random one's by a few tenths of an eV.", "Nothing tests how far the two crystals would react in time, or whether this interface could be grown. Other faces, endings or oxygen contents can give very different values."], "caution": "Some of these results are doubtful; see the notes after them.", "substrate": {"formula": "BN", "space_group": "P6_3/mmc", "lattice_lengths_A": [2.502, 2.502, 6.471], "face": "(0001)", "cells_in_the_ending": 1, "outer_planes_before_relaxing": "BN, BN at 3.2 Å", "on_the_relaxed_bare_face": "each element's outermost atom lies at a depth of 0.0 Å for B and 0.0 Å for N", "hse06_gap_eV": 5.52, "r2scan_rvv10_gap_without_spin_orbit_coupling_eV": 4.72, "spin_orbit_coupling_included": false, "bare_ionisation_energy_eV": 6.58, "bare_electron_affinity_eV": 1.07}, "film": {"formula": "HfZrO4", "space_group": "P-1", "lattice_lengths_A": [5.118, 5.194, 5.295], "face": "(101)", "cells_in_the_ending": 1, "outer_planes_before_relaxing": "O, HfO at 0.7 Å, HfO at 1.1 Å, O₂ at 1.9 Å (the cut goes through a plane of O₂, and leaves it partly filled, with O)", "on_the_relaxed_bare_face": "each element's outermost atom lies at a depth of 0.0 Å for O, 0.9 Å for Hf and 2.6 Å for Zr", "note": "The lattice lengths are the unstrained crystal's, and the bare levels the strained film's.", "hse06_gap_eV": 5.37, "r2scan_rvv10_gap_without_spin_orbit_coupling_eV": 4.29, "spin_orbit_coupling_included": true, "bare_ionisation_energy_eV": 7.58, "bare_electron_affinity_eV": 2.21}, "fit": "2 cells of HfZrO₄(101) on 12 of BN(0001), with [010] along [11-20], in 65.1 Å² and 264 atoms; the film is strained by −3.5% and −3.6% in the plane and +4.5% along its normal", "values": {"valence_offset_eV": -1.16, "conduction_offset_eV": -1.31, "work_of_separation_J_per_m2": 0.44, "shortest_distance_across_A": 1.54, "interface_dipole_eV": -0.17, "alignment": "staggered (type II), with the lower conduction edge in HfZrO₄ and the higher valence edge in BN"}, "standard_errors": {}, "definitions": {"valence_offset_eV": "The film's valence edge less the substrate's.", "conduction_offset_eV": "The film's conduction edge less the substrate's.", "work_of_separation_J_per_m2": "The energy to part the interface into two relaxed slabs, with the film still strained.", "shortest_distance_across_A": "The shortest distance between an atom of the substrate and one of the film.", "interface_dipole_eV": "How far joining raises the film's levels against the substrate's, from where a common vacuum level puts them."}, "search": ["the learned potential PET-MAD, with D3's dispersion, relaxed 32 placings of 2 pairs of endings, and has a work of separation of 0.44 J/m² for this one", "BN ends, before relaxing and in one cell of its face, in BN, BN at 3.2 Å", "HfZrO₄ ends, before relaxing and in one cell of its face, in O, HfO at 0.7 Å, HfO at 1.1 Å, O₂ at 1.9 Å (the cut goes through a plane of O₂, and leaves it partly filled, with O)", "HfZrO₄'s indices are on its ordered cell's axes, and its (101) is the (-101) face of its parent baddeleyite"], "other_endings": ["in the same DFT with HfZrO₄ ending in O, ZrO at 0.7 Å, ZrO at 1.1 Å, O₂ at 1.9 Å (the cut goes through a plane of O₂, and leaves it partly filled, with O), which ranks 0.03 J/m² behind: valence offset −1.10 eV, conduction offset −1.25 eV, dipole −0.29 eV and work of separation 0.41 J/m², with a bare ionisation energy of 7.39 eV for HfZrO₄ and O–B nearest across (its joined cell's furthest atom, of B, moved 0.86 Å)"], "bonding": "shortest distance across 1.54 Å (O–B, the film's atom first); contacts within 1.17 times their covalent radii and 0.7 Å of both atoms' shortest: O–B 1.5 per nm² at 1.54 Å, Hf–N 1.5 per nm² at 2.44 Å, Hf–B 1.5 per nm² at 2.95 Å", "structure": {"cell_A": [[-5.005, 0.0, 0.0], [0.0, -13.002, 0.0], [0.0, 0.0, 53.76]], "symbols": "B N B N B N B N B N B N B N B N B N B N B N B N B N B N B N B N B N B N B N B N B N B N B N B N B N B N B N B N B N B N B N B N B N B N B N B N B N B N B N B N B N B N B N B N B N B N B N B N B N B N B N B N B N B N B N B N B N B N B N B N B N B N B N B N B N B N B N B N B N B N B N B N O Zr O O Zr O O Hf O O Hf O O Zr O O Zr O O Hf O O Hf O O Zr O O Zr O O Hf O O Hf O O Zr O O Zr O O Hf O O Hf O O Zr O O Zr O O Hf O O Hf O O Zr O O Zr O O Hf O O Hf O O Zr O O Zr O O Hf O O Hf O O Zr O O Zr O O Hf O O Hf O O Zr O O Zr O O Hf O O Hf O O Zr O O Zr O O Hf O O Hf O", "substrate_atoms": 144, "positions_from_the_learned_potential_A": [[-3.74, -9.39, 7.09], [-2.49, -10.11, 7.09], [-2.51, -10.12, 10.41], [-3.76, -9.4, 10.41], [-3.75, -9.39, 13.78], [-2.5, -10.11, 13.78], [-2.5, -10.11, 17.02], [-3.75, -9.39, 17.02], [-3.77, -9.41, 20.43], [-2.52, -10.13, 20.43], [-2.56, -10.12, 23.94], [-3.8, -9.43, 23.8], [-1.23, -9.39, 7.09], [-4.99, -10.11, 7.09], [-0.01, -10.12, 10.41], [-1.26, -9.4, 10.41], [-1.25, -9.39, 13.78], [-0.0, -10.11, 13.78], [-0.0, -10.11, 17.02], [-1.25, -9.39, 17.02], [-1.27, -9.41, 20.42], [-0.02, -10.13, 20.43], [-0.02, -10.05, 24.44], [-1.32, -9.41, 23.95], [-2.49, -7.22, 7.09], [-1.23, -7.95, 7.09], [-1.26, -7.96, 10.41], [-2.51, -7.23, 10.41], [-2.5, -7.22, 13.78], [-1.25, -7.95, 13.78], [-1.25, -7.95, 17.02], [-2.5, -7.22, 17.02], [-2.52, -7.24, 20.38], [-1.27, -7.96, 20.39], [-1.32, -7.99, 23.74], [-2.57, -7.25, 23.63], [-3.74, -5.06, 7.09], [-2.49, -5.78, 7.09], [-2.51, -5.79, 10.41], [-3.76, -5.07, 10.41], [-3.75, -5.06, 13.78], [-2.5, -5.78, 13.78], [-2.5, -5.78, 17.02], [-3.75, -5.06, 17.02], [-3.77, -5.07, 20.33], [-2.52, -5.8, 20.34], [-2.57, -5.82, 23.6], [-3.82, -5.08, 23.56], [-4.99, -7.22, 7.09], [-3.74, -7.95, 7.09], [-3.76, -7.96, 10.41], [-0.01, -7.23, 10.41], [-0.0, -7.22, 13.78], [-3.75, -7.95, 13.78], [-3.75, -7.95, 17.02], [-0.0, -7.22, 17.02], [-0.02, -7.24, 20.38], [-3.77, -7.96, 20.39], [-3.81, -8.0, 23.7], [-0.06, -7.26, 23.68], [-1.23, -5.06, 7.09], [-4.99, -5.78, 7.09], [-0.01, -5.79, 10.41], [-1.26, -5.07, 10.41], [-1.25, -5.06, 13.78], [-0.0, -5.78, 13.78], [-0.0, -5.78, 17.02], [-1.25, -5.06, 17.02], [-1.27, -5.07, 20.33], [-0.02, -5.8, 20.34], [-0.06, -5.82, 23.59], [-1.32, -5.08, 23.62], [-2.49, -2.89, 7.09], [-1.23, -3.61, 7.09], [-1.26, -3.62, 10.41], [-2.51, -2.9, 10.41], [-2.5, -2.89, 13.78], [-1.25, -3.61, 13.78], [-1.25, -3.61, 17.02], [-2.5, -2.89, 17.02], [-2.52, -2.91, 20.34], [-1.27, -3.63, 20.32], [-1.32, -3.63, 23.52], [-2.57, -2.91, 23.54], [-3.74, -0.72, 7.09], [-2.49, -1.44, 7.09], [-2.51, -1.45, 10.41], [-3.76, -0.73, 10.41], [-3.75, -0.72, 13.78], [-2.5, -1.44, 13.78], [-2.5, -1.44, 17.02], [-3.75, -0.72, 17.02], [-3.77, -0.74, 20.38], [-2.52, -1.46, 20.36], [-2.58, -1.47, 23.65], [-3.82, -0.75, 23.73], [-4.99, -2.89, 7.09], [-3.74, -3.61, 7.09], [-3.76, -3.62, 10.41], [-0.01, -2.9, 10.41], [-5.0, -2.89, 13.78], [-3.75, -3.61, 13.78], [-3.75, -3.61, 17.02], [-5.0, -2.89, 17.02], [-0.02, -2.91, 20.34], [-3.77, -3.63, 20.32], [-3.83, -3.63, 23.53], [-0.07, -2.9, 23.43], [-1.23, -0.72, 7.09], [-4.99, -1.44, 7.09], [-0.01, -1.45, 10.41], [-1.26, -0.73, 10.41], [-1.25, -0.72, 13.78], [-0.0, -1.44, 13.78], [-0.0, -1.44, 17.02], [-1.25, -0.72, 17.02], [-1.27, -0.74, 20.38], [-0.02, -1.46, 20.35], [-0.07, -1.47, 23.63], [-1.32, -0.75, 23.74], [-2.49, -11.56, 7.09], [-1.23, -12.28, 7.09], [-1.26, -12.29, 10.41], [-2.51, -11.57, 10.41], [-2.5, -11.56, 13.78], [-1.25, -12.28, 13.78], [-1.25, -12.28, 17.02], [-2.5, -11.56, 17.02], [-2.52, -11.57, 20.43], [-1.27, -12.3, 20.42], [-1.32, -12.33, 24.01], [-2.57, -11.6, 24.04], [-4.99, -11.56, 7.09], [-3.74, -12.28, 7.09], [-3.76, -12.29, 10.41], [-0.01, -11.57, 10.41], [-5.0, -11.56, 13.78], [-3.75, -12.28, 13.78], [-3.75, -12.28, 17.02], [-5.0, -11.56, 17.02], [-0.02, -11.57, 20.43], [-3.77, -12.3, 20.41], [-3.82, -12.33, 24.02], [-0.07, -11.65, 24.36], [-2.43, -5.88, 46.67], [-2.83, -10.65, 45.74], [-1.76, -8.8, 45.76], [-4.23, -9.04, 45.55], [-3.09, -7.28, 45.36], [-4.18, -5.46, 44.94], [-1.56, -10.87, 44.28], [-0.65, -8.96, 43.99], [-1.72, -7.06, 43.79], [-4.25, -7.49, 43.39], [-0.26, -5.61, 43.23], [-4.46, -10.25, 42.85], [-1.96, -9.14, 42.33], [-2.74, -7.32, 41.79], [-1.71, -5.41, 41.63], [-4.21, -5.81, 41.35], [-3.17, -10.41, 41.23], [-3.88, -8.56, 40.63], [-1.38, -7.5, 40.26], [-0.67, -5.62, 39.72], [-1.69, -10.21, 39.57], [-4.22, -10.67, 39.27], [-0.23, -8.75, 39.12], [-4.53, -6.87, 38.58], [-2.03, -5.81, 38.21], [-2.72, -10.43, 37.64], [-1.7, -8.52, 37.49], [-4.2, -8.97, 37.2], [-3.18, -7.05, 37.06], [-3.87, -5.18, 36.48], [-1.37, -10.62, 36.11], [-0.66, -8.74, 35.58], [-1.67, -6.83, 35.42], [-4.21, -7.28, 35.12], [-0.22, -5.37, 34.97], [-4.52, -9.99, 34.44], [-2.01, -8.93, 34.06], [-2.71, -7.05, 33.49], [-1.69, -5.14, 33.34], [-4.19, -5.59, 33.06], [-3.16, -10.17, 32.91], [-3.85, -8.3, 32.33], [-1.36, -7.24, 31.96], [-0.63, -5.39, 31.42], [-1.66, -9.99, 31.26], [-4.2, -10.4, 30.96], [-0.21, -8.49, 30.84], [-4.44, -6.66, 30.32], [-1.9, -5.54, 29.77], [-2.71, -10.21, 29.36], [-1.69, -8.32, 29.22], [-4.21, -8.73, 28.85], [-3.14, -6.82, 28.67], [-4.0, -11.42, 28.23], [-1.58, -10.34, 27.62], [-0.58, -8.47, 27.34], [-1.69, -6.76, 27.09], [-4.24, -6.99, 26.87], [-0.29, -5.15, 26.9], [-4.88, -9.81, 25.94], [-2.43, -12.38, 46.67], [-2.83, -4.15, 45.74], [-1.76, -2.3, 45.76], [-4.23, -2.54, 45.55], [-3.09, -0.78, 45.36], [-4.18, -11.96, 44.94], [-1.56, -4.37, 44.28], [-0.65, -2.46, 43.99], [-1.72, -0.55, 43.79], [-4.25, -0.99, 43.39], [-0.26, -12.11, 43.23], [-4.46, -3.75, 42.85], [-1.96, -2.64, 42.33], [-2.74, -0.82, 41.79], [-1.71, -11.91, 41.63], [-4.21, -12.31, 41.35], [-3.17, -3.91, 41.23], [-3.88, -2.06, 40.63], [-1.38, -1.0, 40.26], [-0.67, -12.13, 39.72], [-1.69, -3.71, 39.57], [-4.22, -4.17, 39.27], [-0.23, -2.25, 39.12], [-4.53, -0.37, 38.58], [-2.03, -12.31, 38.21], [-2.72, -3.93, 37.64], [-1.7, -2.02, 37.49], [-4.2, -2.47, 37.2], [-3.18, -0.55, 37.06], [-3.87, -11.68, 36.48], [-1.37, -4.12, 36.11], [-0.66, -2.24, 35.58], [-1.67, -0.32, 35.42], [-4.21, -0.78, 35.12], [-0.22, -11.87, 34.97], [-4.52, -3.49, 34.44], [-2.01, -2.43, 34.06], [-2.71, -0.55, 33.49], [-1.69, -11.64, 33.34], [-4.19, -12.09, 33.06], [-3.16, -3.67, 32.91], [-3.85, -1.8, 32.33], [-1.36, -0.74, 31.96], [-0.63, -11.88, 31.41], [-1.66, -3.48, 31.27], [-4.2, -3.9, 30.98], [-0.21, -1.97, 30.84], [-4.45, -0.14, 30.28], [-1.91, -12.05, 29.78], [-2.71, -3.69, 29.4], [-1.68, -1.82, 29.22], [-4.2, -2.24, 28.87], [-3.12, -0.32, 28.65], [-4.08, -4.93, 28.39], [-1.69, -3.84, 27.62], [-0.54, -2.03, 27.32], [-1.65, -0.24, 27.08], [-4.22, -0.54, 26.85], [-0.29, -11.72, 26.78], [-4.8, -3.42, 26.08]], "relaxed_positions_A": [[-3.74, -9.39, 7.09], [-2.49, -10.11, 7.09], [-2.51, -10.12, 10.41], [-3.76, -9.4, 10.41], [-3.75, -9.39, 13.78], [-2.5, -10.11, 13.78], [-2.5, -10.11, 17.02], [-3.75, -9.39, 17.02], [-3.76, -9.4, 20.4], [-2.51, -10.12, 20.4], [-2.48, -10.13, 23.89], [-3.72, -9.43, 23.78], [-1.23, -9.39, 7.09], [-4.99, -10.11, 7.09], [-0.01, -10.12, 10.41], [-1.26, -9.4, 10.41], [-1.25, -9.39, 13.78], [0.0, -10.11, 13.78], [0.0, -10.11, 17.02], [-1.25, -9.39, 17.02], [-1.26, -9.4, 20.39], [-0.01, -10.12, 20.4], [0.05, -10.06, 24.36], [-1.24, -9.42, 23.88], [-2.49, -7.22, 7.09], [-1.23, -7.95, 7.09], [-1.26, -7.96, 10.41], [-2.51, -7.23, 10.41], [-2.5, -7.22, 13.78], [-1.25, -7.95, 13.78], [-1.25, -7.95, 17.02], [-2.5, -7.22, 17.02], [-2.51, -7.23, 20.35], [-1.26, -7.96, 20.37], [-1.24, -8.0, 23.69], [-2.49, -7.26, 23.6], [-3.74, -5.06, 7.09], [-2.49, -5.78, 7.09], [-2.51, -5.79, 10.41], [-3.76, -5.07, 10.41], [-3.75, -5.06, 13.78], [-2.5, -5.78, 13.78], [-2.5, -5.78, 17.02], [-3.75, -5.06, 17.02], [-3.76, -5.07, 20.31], [-2.51, -5.79, 20.32], [-2.49, -5.82, 23.62], [-3.74, -5.09, 23.6], [-4.99, -7.22, 7.09], [-3.74, -7.95, 7.09], [-3.76, -7.96, 10.41], [-0.01, -7.23, 10.41], [0.0, -7.22, 13.78], [-3.75, -7.95, 13.78], [-3.75, -7.95, 17.02], [0.0, -7.22, 17.02], [-0.01, -7.23, 20.35], [-3.76, -7.95, 20.37], [-3.73, -8.0, 23.66], [0.02, -7.26, 23.65], [-1.23, -5.06, 7.09], [-4.99, -5.78, 7.09], [-0.01, -5.79, 10.41], [-1.26, -5.07, 10.41], [-1.25, -5.06, 13.78], [0.0, -5.78, 13.78], [0.0, -5.78, 17.02], [-1.25, -5.06, 17.02], [-1.26, -5.07, 20.31], [-0.01, -5.79, 20.33], [0.02, -5.83, 23.61], [-1.23, -5.09, 23.69], [-2.49, -2.89, 7.09], [-1.23, -3.61, 7.09], [-1.26, -3.62, 10.41], [-2.51, -2.9, 10.41], [-2.5, -2.89, 13.78], [-1.25, -3.61, 13.78], [-1.25, -3.61, 17.02], [-2.5, -2.89, 17.02], [-2.51, -2.9, 20.3], [-1.26, -3.62, 20.3], [-1.23, -3.63, 23.54], [-2.49, -2.92, 23.55], [-3.74, -0.72, 7.09], [-2.49, -1.44, 7.09], [-2.51, -1.45, 10.41], [-3.76, -0.73, 10.41], [-3.75, -0.72, 13.78], [-2.5, -1.44, 13.78], [-2.5, -1.44, 17.02], [-3.75, -0.72, 17.02], [-3.77, -0.73, 20.35], [-2.51, -1.45, 20.34], [-2.49, -1.47, 23.61], [-3.74, -0.75, 23.67], [-4.99, -2.89, 7.09], [-3.74, -3.61, 7.09], [-3.76, -3.62, 10.41], [-0.01, -2.9, 10.41], [-5.0, -2.89, 13.78], [-3.75, -3.61, 13.78], [-3.75, -3.61, 17.02], [-5.0, -2.89, 17.02], [-0.01, -2.9, 20.31], [-3.76, -3.62, 20.29], [-3.74, -3.64, 23.53], [0.02, -2.91, 23.39], [-1.23, -0.72, 7.09], [-4.99, -1.44, 7.09], [-0.01, -1.45, 10.41], [-1.26, -0.73, 10.41], [-1.25, -0.72, 13.78], [0.0, -1.44, 13.78], [0.0, -1.44, 17.02], [-1.25, -0.72, 17.02], [-1.26, -0.73, 20.35], [-0.01, -1.45, 20.33], [0.02, -1.48, 23.57], [-1.23, -0.76, 23.7], [-2.49, -11.56, 7.09], [-1.23, -12.28, 7.09], [-1.26, -12.29, 10.41], [-2.51, -11.57, 10.41], [-2.5, -11.56, 13.78], [-1.25, -12.28, 13.78], [-1.25, -12.28, 17.02], [-2.5, -11.56, 17.02], [-2.51, -11.56, 20.4], [-1.26, -12.29, 20.39], [-1.24, -12.33, 23.94], [-2.49, -11.6, 24.02], [-4.99, -11.56, 7.09], [-3.74, -12.28, 7.09], [-3.76, -12.29, 10.41], [-0.01, -11.57, 10.41], [-5.0, -11.56, 13.78], [-3.75, -12.28, 13.78], [-3.75, -12.28, 17.02], [-5.0, -11.56, 17.02], [-0.01, -11.56, 20.39], [-3.76, -12.29, 20.39], [-3.73, -12.34, 23.97], [0.01, -11.65, 24.27], [-2.49, -5.88, 46.59], [-2.9, -10.65, 45.66], [-1.83, -8.8, 45.68], [-4.29, -9.05, 45.46], [-3.16, -7.28, 45.28], [-4.25, -5.46, 44.86], [-1.62, -10.87, 44.19], [-0.71, -8.97, 43.91], [-1.79, -7.06, 43.71], [-4.31, -7.49, 43.31], [-0.32, -5.61, 43.15], [-4.52, -10.25, 42.77], [-2.02, -9.15, 42.25], [-2.8, -7.32, 41.71], [-1.78, -5.41, 41.55], [-4.28, -5.82, 41.27], [-3.23, -10.41, 41.15], [-3.94, -8.56, 40.55], [-1.44, -7.51, 40.18], [-0.74, -5.63, 39.64], [-1.75, -10.21, 39.49], [-4.29, -10.67, 39.19], [-0.3, -8.75, 39.03], [-4.59, -6.87, 38.5], [-2.09, -5.81, 38.13], [-2.78, -10.44, 37.56], [-1.76, -8.52, 37.41], [-4.26, -8.97, 37.12], [-3.24, -7.06, 36.97], [-3.93, -5.18, 36.4], [-1.43, -10.63, 36.03], [-0.73, -8.75, 35.49], [-1.74, -6.83, 35.34], [-4.27, -7.29, 35.04], [-0.28, -5.37, 34.89], [-4.58, -9.99, 34.36], [-2.08, -8.93, 33.98], [-2.77, -7.06, 33.41], [-1.75, -5.14, 33.26], [-4.25, -5.59, 32.97], [-3.23, -10.18, 32.83], [-3.92, -8.3, 32.25], [-1.42, -7.24, 31.88], [-0.69, -5.39, 31.32], [-1.73, -9.98, 31.19], [-4.26, -10.4, 30.88], [-0.27, -8.49, 30.75], [-4.51, -6.66, 30.24], [-1.97, -5.55, 29.7], [-2.77, -10.21, 29.26], [-1.75, -8.32, 29.14], [-4.27, -8.73, 28.76], [-3.2, -6.82, 28.57], [-4.07, -11.42, 28.17], [-1.63, -10.35, 27.55], [-0.64, -8.48, 27.23], [-1.73, -6.75, 27.02], [-4.29, -7.0, 26.79], [-0.34, -5.15, 26.74], [-4.87, -9.82, 25.89], [-2.49, -12.38, 46.59], [-2.9, -4.15, 45.66], [-1.83, -2.3, 45.68], [-4.29, -2.55, 45.46], [-3.16, -0.78, 45.28], [-4.25, -11.96, 44.86], [-1.62, -4.37, 44.19], [-0.71, -2.47, 43.91], [-1.79, -0.56, 43.71], [-4.31, -0.99, 43.31], [-0.32, -12.12, 43.15], [-4.52, -3.75, 42.77], [-2.02, -2.65, 42.25], [-2.8, -0.82, 41.71], [-1.78, -11.91, 41.55], [-4.28, -12.32, 41.27], [-3.23, -3.91, 41.15], [-3.94, -2.06, 40.55], [-1.44, -1.01, 40.18], [-0.74, -12.13, 39.64], [-1.75, -3.71, 39.49], [-4.29, -4.17, 39.19], [-0.3, -2.25, 39.03], [-4.59, -0.37, 38.5], [-2.09, -12.32, 38.13], [-2.78, -3.94, 37.56], [-1.76, -2.02, 37.41], [-4.26, -2.47, 37.12], [-3.24, -0.56, 36.97], [-3.93, -11.68, 36.4], [-1.43, -4.13, 36.03], [-0.73, -2.25, 35.49], [-1.74, -0.33, 35.34], [-4.27, -0.79, 35.04], [-0.28, -11.87, 34.89], [-4.58, -3.49, 34.36], [-2.08, -2.43, 33.98], [-2.77, -0.55, 33.41], [-1.75, -11.64, 33.26], [-4.25, -12.09, 32.97], [-3.23, -3.68, 32.83], [-3.92, -1.8, 32.25], [-1.42, -0.74, 31.88], [-0.7, -11.89, 31.31], [-1.72, -3.48, 31.2], [-4.27, -3.9, 30.9], [-0.28, -1.98, 30.75], [-4.52, -0.14, 30.21], [-1.98, -12.05, 29.7], [-2.78, -3.7, 29.3], [-1.76, -1.83, 29.15], [-4.27, -2.24, 28.79], [-3.19, -0.33, 28.57], [-4.13, -4.93, 28.27], [-1.71, -3.86, 27.55], [-0.61, -2.03, 27.24], [-1.72, -0.24, 27.02], [-4.29, -0.54, 26.8], [-0.34, -11.73, 26.69], [-4.8, -3.37, 26.03]], "largest_force_eV_per_A": 0.049}, "notes_on_the_results": {"warnings": ["In the slab of HfZrO₄, the elements' potentials have shifted from the bulk's by amounts that differ by 0.33 eV, and their mean places its edges.", "HfZrO₄'s bare levels, and so the dipole, are those of its partly filled plane, and may be far from a real surface's. So may the line-up, where the crystals hardly bond."]}, "run_times": ["structure search with the learned potential PET-MAD and D3 (264 atoms): 922 s on 16 vCPUs (AMD EPYC).", "r²SCAN+rVV10 potentials and edges of a bulk crystal in our DFT code, 2 runs (4 to 12 atoms): 3 to 6 s each on 16 vCPUs (AMD EPYC).", "HSE06 band edges of a bulk crystal in our DFT code, 2 runs (4 to 12 atoms): 4 to 9 s each on 16 vCPUs (AMD EPYC).", "r²SCAN+rVV10 relaxation of a slab in our DFT code, 5 runs (120 to 264 atoms): 75 to 3,248 s each on 16 vCPUs (AMD EPYC).", "r²SCAN+rVV10 single point of a slab in our DFT code, 5 runs (120 to 264 atoms): 32 to 336 s each on 16 vCPUs (AMD EPYC, Intel Xeon)."]}